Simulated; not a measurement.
{"reaction": "Ir(acac)(CO)2 + SiH4 → Ir(SiH3)(CO)2 + Hacac", "what": "Silylation in the gas: the SiH3 of SiH4 takes the place of acac on Ir, and that leaves with its H.", "abbreviations": {"Hacac": "acetylacetone (enol), C5H8O2", "acac": "acetylacetonate, C5H7O2"}, "about": "One reaction of two uncharged molecules in the gas. The first is a precursor for atomic layer or chemical vapour deposition, a fragment of one or the product of its earlier exchanges, and the other a co-reactant, etchant, by-product or radical that it may meet. Such reactions run where doses overlap, and are only analogues of those on a surface. The reaction was listed by rule, so the same pair may react faster in another way, and its molecules may never have been made. Each is taken as a monomer, though some, such as BH3 and many of Al's, dimerise. Formulas show which atoms are joined, and no multiple bonds.", "method": {"program": "PySCF 2.15.1, in Gaussian basis sets with density fitting. Elements beyond Kr have scalar-relativistic core potentials, and lighter ones no relativity.", "search": "The learned potential OrbMol-v2 searched each molecule's shapes, conformers and spins. It sought the path from random guesses with the bonds half made, and by drawing the free molecules together, and followed each saddle down on both sides. Isomers of one complex are taken to interconvert freely.", "structures": "The lowest few forms of each molecule and the lowest path's saddles were relaxed in ωB97X-D3(BJ), in def2-TZVP with def2-SVP on C and H. So were that path's intermediates, and the reactants' complex and the deepest one where the potential binds them by over 34 kJ/mol, in one whole spin. That functional also gave the harmonic vibrations (by finite differences), the dipoles, the Mayer bond orders and the Hirshfeld charges, whose free atoms are spherical, spin-restricted Hartree–Fock ones.", "energies": "Single points on those structures in def2-TZVPD, with no counterpoise correction. ωB97M-V is the main method, and each molecule has the spin that is lowest in it. Open shells are unrestricted, and so is a singlet saddle, pair's complex or molecule with a partly filled d shell, where ωB97X-D3(BJ) finds that lower. Those states were tested for stability only in that functional, from which the others start. The d⁰ molecules of Cr, Ru and Os were tested too, unless a doubt says otherwise, but are taken as open shells only where all four functionals prefer that by 8 kJ/mol or more, since exact exchange favours it. Other singlet molecules are restricted and untested. r²SCAN has no exact exchange, and usually puts barriers too low. Spin–orbit coupling is left out, but for the levels of free O, OH and halogen atoms, which are from separate first-order PBE0 runs in our DFT code.", "thermal_terms": "Ideal gases at 1 bar, of rigid rotors with unscaled harmonic vibrations, each in one conformer. The entropy of modes under about 100 cm⁻¹ is damped by Grimme's formula. All the methods share these terms.", "rates": "Transition-state theory from the free reactants over each saddle, with Eckart's tunnelling. That is in series with their meeting, as hard spheres 5 Å across, and with the products' parting, by detailed balance with such a meeting (or for a single product, with its falling apart at kT/h). They're forward rates, in the limit of high pressure, with any complex in a steady state. An error of 10 kJ/mol changes one eightfold at 300 °C. The shared entropies' error can be tenfold too, and isn't in the spread."}, "known_errors": ["Against measurements on small molecules, ωB97M-V missed three of our five marks. Its reaction enthalpies are off by 7 kJ/mol on average (8%) in 27 cases with no transition metal, which passed, and by 20 (24%) in 14 with one, which missed. Its 16 rates of abstraction are off threefold on average, which passed. Its 12 other rates are off twentyfold, and their changes between like cases by 106%, which missed. The worst are its only two of transition metals: Ti(NMe2)4 with NH3 is ten million times too slow, for no known reason, and Fe(CO)4 with H2, which changes spin, 20,000 times too fast. Its 20 activation energies are off by 7 kJ/mol (42%), which missed. In that order CCSD(T), which lacks that Ti case, is off by 6%, 16%, elevenfold, eightfold and 21%. Four more cases have no calculated rate. Nearly all the rates are of silanes and germanes, and none is of Mo, W, Ru, Rh or Ir, nor of an exchange between centres, a silylation, an addition to an oxo or a transfer of O.", "In 47 random cases with a rate, most of them small, a separate search from other random starts gave one over ten times higher in 1 (2%), by 300,000 times, and over ten times lower in 2.", "DFT refines only the potential's lowest saddle for a stage, unless that fails. "], "molecules": {"Ir(acac)(CO)2": {"spin": "singlet", "reacting_bonds": ["Ir–O 2.04 Å, order 0.47; summed over that group's 2 donor atoms, 0.94"], "charges_e": ["Ir +0.09"], "dipole_D": 4.24, "symmetry_number": 2}, "SiH4": {"spin": "singlet", "reacting_bonds": ["H–Si 1.48 Å, order 0.96"], "dipole_D": 0.0, "symmetry_number": 12}, "Ir(SiH3)(CO)2": {"spin": "singlet", "reacting_bonds": ["Ir–Si 2.30 Å, order 1.12"], "charges_e": ["Ir -0.03"], "dipole_D": 1.93, "symmetry_number": 1}, "Hacac": {"spin": "singlet", "reacting_bonds": ["H–O 1.01 Å, order 0.86"], "dipole_D": 3.23, "symmetry_number": 1}}, "reaction_enthalpy_at_298_K_kJ_mol": {"ωB97M-V": 133.5, "PW6B95-D3(BJ)": 124.7, "PBE0-D3(BJ)": 120.1, "r²SCAN-D4": 134.0, "range": "13.9 kJ/mol, 11% of their mean size", "signs": "agree"}, "of_which_zero_point_kJ_mol": 6.0, "reaction_entropy_at_298_K_J_mol_K": 65.2, "ωB97M-V_reaction_free_energy_at_1_bar_kJ_mol": {"100 °C": 109.1, "200 °C": 102.5, "300 °C": 95.8, "400 °C": 89.2}, "paths": [{"whole_spin": "singlet", "tries": 128, "path": "The lowest found. A lower one may exist.", "stages": [{"saddle_between": "the reactants' complex and an intermediate that of the reacting bonds has only the old Ir–O and the new Ir–Si, by descents on the potential, whose saddle is like this one", "imaginary_mode_cm-1": "189i", "enthalpy_over_the_free_reactants_at_298_K_kJ_mol": {"ωB97M-V": 57.3, "PW6B95-D3(BJ)": 62.6, "PBE0-D3(BJ)": 52.4, "r²SCAN-D4": 52.3, "range": "10.3 kJ/mol, 18% of their mean size", "signs": "agree"}, "of_which_zero_point_kJ_mol": 3.1, "entropy_at_298_K_J_mol_K": -132.8, "parting": ["Ir–O 2.06 Å, order 0.45; summed over that group's 2 donor atoms, 0.77", "H–Si 1.60 Å, order 0.70"], "forming": ["Ir–Si 2.58 Å, order 0.45", "H–O 2.47 Å, order 0.00"], "other_bonds_between_the_two": ["Ir–H 1.88 Å, order 0.24"], "charge_on_the_first_reactants_atoms_e": 0.03, "structure_Å": "Ir 0.00 0.00 0.00; C 0.64 -4.14 1.12; H -0.26 -4.51 0.60; H 1.51 -4.36 0.47; H 0.76 -4.67 2.07; C 0.53 -2.65 1.29; O 0.36 -2.02 0.19; C 0.64 -2.10 2.57; H 0.79 -2.80 3.39; C 0.71 -0.72 2.90; C 1.04 -0.32 4.32; H 1.98 0.25 4.32; H 0.25 0.35 4.69; H 1.14 -1.18 4.99; O 0.54 0.24 2.10; C 0.69 -0.09 -1.72; O 1.09 -0.18 -2.79; C -0.27 1.83 -0.18; O -0.43 2.96 -0.27; Si -2.49 -0.58 -0.32; H -2.90 0.63 -1.07; H -1.57 -0.39 0.96; H -2.26 -1.75 -1.21; H -3.67 -0.94 0.52"}, {"saddle_between": "an intermediate that of the reacting bonds has only the old Ir–O and the new Ir–Si and the products' complex, by descents in DFT", "imaginary_mode_cm-1": "701i", "enthalpy_over_the_free_reactants_at_298_K_kJ_mol": {"ωB97M-V": 116.1, "PW6B95-D3(BJ)": 115.2, "PBE0-D3(BJ)": 99.2, "r²SCAN-D4": 100.6, "range": "16.9 kJ/mol, 16% of their mean size", "signs": "agree"}, "of_which_zero_point_kJ_mol": -5.1, "entropy_at_298_K_J_mol_K": -119.3, "parting": ["Ir–O 2.04 Å, order 0.44; summed over that group's 2 donor atoms, 0.46", "H–Si 2.00 Å, order 0.19"], "forming": ["Ir–Si 2.37 Å, order 0.93", "H–O 1.40 Å, order 0.25"], "other_bonds_between_the_two": ["Ir–H 1.72 Å, order 0.42"], "charge_on_the_first_reactants_atoms_e": 0.0, "structure_Å": "Ir 0.00 0.00 0.00; C -1.20 -3.90 1.52; H -2.07 -4.00 0.85; H -0.34 -4.35 1.00; H -1.39 -4.43 2.45; C -0.91 -2.42 1.72; O -0.71 -1.81 0.61; C -0.94 -1.93 3.03; H -1.24 -2.67 3.77; C -0.78 -0.61 3.56; C -1.25 -0.38 4.98; H -0.52 0.25 5.50; H -2.20 0.17 4.94; H -1.41 -1.32 5.53; O -0.30 0.40 2.98; C -0.83 -0.31 -1.81; O -1.18 -0.50 -2.87; C 0.63 1.68 -0.42; O 1.02 2.73 -0.64; Si 2.07 -0.30 1.10; H 0.23 0.23 1.69; H 2.03 -1.45 2.04; H 2.63 0.87 1.83; H 3.03 -0.63 0.01"}], "lowest_complexes_found": [{"what": "an intermediate that of the reacting bonds has only the old Ir–O and the new Ir–Si", "enthalpy_over_the_free_reactants_at_298_K_kJ_mol": {"ωB97M-V": -36.0, "PW6B95-D3(BJ)": -16.8, "PBE0-D3(BJ)": -29.5, "r²SCAN-D4": -29.2, "range": "19.2 kJ/mol, 69% of their mean size", "signs": "agree"}, "entropy_at_298_K_J_mol_K": -125.9, "parting": ["Ir–O 2.07 Å, order 0.44; summed over that group's 2 donor atoms, 0.74", "H–Si 2.66 Å, order 0.07"], "forming": ["Ir–Si 2.36 Å, order 0.93", "H–O 2.56 Å, order 0.00"], "other_bonds_between_the_two": ["Ir–H 1.61 Å, order 0.82"], "charge_on_the_first_reactants_atoms_e": 0.14}]}], "rates": {"°C": [100, 200, 300, 400], "log10_rate_constant_cm3_per_molecule_and_s": {"ωB97M-V": [-29.0, -25.4, -23.1, -21.4], "PW6B95-D3(BJ)": [-28.9, -25.3, -23.0, -21.4], "PBE0-D3(BJ)": [-26.6, -23.6, -21.6, -20.1], "r²SCAN-D4": [-26.8, -23.7, -21.7, -20.2], "range": [2.4, 1.8, 1.5, 1.3]}, "ωB97M-V_log10_chance_per_collision": [-19.6, -16.1, -13.8, -12.2], "ωB97M-V_limited_at_300_°C_by": "a saddle", "ωB97M-V_tunnelling_factor_at_the_highest_saddle": [1.0, 1.0, 1.0, 1.0]}, "run_times": ["search over shapes, conformers and spins, with the learned potential OrbMol-v2, 4 runs (5 to 19 atoms): 13 to 107 s each on 4 vCPUs (AMD EPYC, Intel Xeon).", "ωB97X-D3(BJ) relaxations and vibrations, and single points in four functionals, in PySCF (19 atoms): 1,615 s on 16 vCPUs (AMD EPYC).", "ωB97X-D3(BJ) relaxations and vibrations, and single points in four functionals, in PySCF (5 atoms): 24 s on 4 vCPUs (AMD EPYC).", "ωB97X-D3(BJ) relaxations and vibrations, and single points in four functionals, in PySCF, 2 runs (9 to 15 atoms): 399 to 778 s each on 8 vCPUs (AMD EPYC).", "search for a reaction's path, with the learned potential OrbMol-v2, 2 runs (24 atoms): 1,042 to 1,191 s each on 16 vCPUs (AMD EPYC).", "ωB97X-D3(BJ) saddle search and vibrations, and single points in four functionals, in PySCF, 2 runs (24 atoms): 2,868 to 5,685 s each on 16 vCPUs (AMD EPYC).", "ωB97X-D3(BJ) relaxation of a complex, its vibrations, and single points in four functionals, in PySCF (24 atoms): 3,710 s on 16 vCPUs (AMD EPYC)."]}